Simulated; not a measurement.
{"reaction": "Co(CH2CHCH2)(CO)2 + CH4 → CoH(CH2CHCH2)(CH3)(CO)2", "what": "Oxidative addition in the gas: the metal inserts into the C–H bond of CH4.", "abbreviations": {"CH2CHCH2": "allyl"}, "about": "One reaction of two uncharged molecules in the gas. The first is a precursor for atomic layer or chemical vapour deposition, a fragment of one or the product of its earlier exchanges, and the other a co-reactant, etchant, by-product or radical that it may meet. Such reactions run where doses overlap, and are only analogues of those on a surface. The reaction was listed by rule, so the same pair may react faster in another way, and its molecules may never have been made. Each is taken as a monomer, though some, such as BH3 and many of Al's, dimerise. Formulas show which atoms are joined, and no multiple bonds.", "method": {"program": "PySCF 2.15.1, in Gaussian basis sets with density fitting. Elements beyond Kr have scalar-relativistic core potentials, and lighter ones no relativity.", "search": "The learned potential OrbMol-v2 searched each molecule's shapes, conformers and spins. It sought the path from random guesses with the bonds half made, and by drawing the free molecules together, and followed each saddle down on both sides. Isomers of one complex are taken to interconvert freely.", "structures": "The lowest few forms of each molecule and the lowest path's saddles were relaxed in ωB97X-D3(BJ), in def2-TZVP with def2-SVP on C and H. So were that path's intermediates, and the reactants' complex and the deepest one where the potential binds them by over 34 kJ/mol, in one whole spin. That functional also gave the harmonic vibrations (by finite differences), the dipoles, the Mayer bond orders and the Hirshfeld charges, whose free atoms are spherical, spin-restricted Hartree–Fock ones.", "energies": "Single points on those structures in def2-TZVPD, with no counterpoise correction. ωB97M-V is the main method, and each molecule has the spin that is lowest in it. Open shells are unrestricted, and so is a singlet saddle, pair's complex or molecule with a partly filled d shell, where ωB97X-D3(BJ) finds that lower. Those states were tested for stability only in that functional, from which the others start. The d⁰ molecules of Cr, Ru and Os were tested too, unless a doubt says otherwise, but are taken as open shells only where all four functionals prefer that by 8 kJ/mol or more, since exact exchange favours it. Other singlet molecules are restricted and untested. r²SCAN has no exact exchange, and usually puts barriers too low. Spin–orbit coupling is left out, but for the levels of free O, OH and halogen atoms, which are from separate first-order PBE0 runs in our DFT code.", "CCSD(T)": "On restricted Hartree–Fock orbitals with a frozen core, in def2-TZVPP, plus MP2's change on going to def2-QZVPP. It isn't extrapolated to a complete basis. Transition metals' outer s and p shells, and the d shells of Ga to Br and In to I, are correlated in these valence bases with no counterpoise correction, which overbinds their saddles and complexes (by up to 26 kJ/mol, or 39%, in a few tests in MP2).", "thermal_terms": "Ideal gases at 1 bar, of rigid rotors with unscaled harmonic vibrations, each in one conformer. The entropy of modes under about 100 cm⁻¹ is damped by Grimme's formula. All the methods share these terms.", "rates": "Transition-state theory from the free reactants over each saddle, with Eckart's tunnelling. That is in series with their meeting, as hard spheres 5 Å across, and with the products' parting, by detailed balance with such a meeting (or for a single product, with its falling apart at kT/h). They're forward rates, in the limit of high pressure, with any complex in a steady state. An error of 10 kJ/mol changes one eightfold at 300 °C. The shared entropies' error can be tenfold too, and isn't in the spread."}, "known_errors": ["Against measurements on small molecules, ωB97M-V missed three of our five marks. Its reaction enthalpies are off by 7 kJ/mol on average (8%) in 27 cases with no transition metal, which passed, and by 20 (24%) in 14 with one, which missed. Its 16 rates of abstraction are off threefold on average, which passed. Its 12 other rates are off twentyfold, and their changes between like cases by 106%, which missed. The worst are its only two of transition metals: Ti(NMe2)4 with NH3 is ten million times too slow, for no known reason, and Fe(CO)4 with H2, which changes spin, 20,000 times too fast. Its 20 activation energies are off by 7 kJ/mol (42%), which missed. In that order CCSD(T), which lacks that Ti case, is off by 6%, 16%, elevenfold, eightfold and 21%. Four more cases have no calculated rate. Nearly all the rates are of silanes and germanes, and none is of Mo, W, Ru, Rh or Ir, nor of an exchange between centres, a silylation, an addition to an oxo or a transfer of O.", "In 47 random cases with a rate, most of them small, a separate search from other random starts gave one over ten times higher in 1 (2%), by 300,000 times, and over ten times lower in 2.", "DFT refines only the potential's lowest saddle for a stage, unless that fails. "], "molecules": {"Co(CH2CHCH2)(CO)2": {"spin": "singlet", "charges_e": ["Co -0.01"], "dipole_D": 2.02, "symmetry_number": 1}, "CH4": {"spin": "singlet", "reacting_bonds": ["C–H 1.10 Å, order 1.00"], "dipole_D": 0.0, "symmetry_number": 12}, "CoH(CH2CHCH2)(CH3)(CO)2": {"spin": "singlet", "reacting_bonds": ["Co–C 2.05 Å, order 0.82", "Co–H 1.50 Å, order 0.69"], "charges_e": ["Co +0.03"], "dipole_D": 1.9, "symmetry_number": 1}}, "the_parted_bond_in_the_product": "C–H 3.53 Å, order 0.08", "reaction_enthalpy_at_298_K_kJ_mol": {"ωB97M-V": 106.2, "PW6B95-D3(BJ)": 123.2, "PBE0-D3(BJ)": 113.3, "r²SCAN-D4": 97.5, "CCSD(T)": 94.7, "range": "28.5 kJ/mol, 27% of their mean size", "signs": "agree"}, "of_which_zero_point_kJ_mol": 4.0, "reaction_entropy_at_298_K_J_mol_K": -144.9, "ωB97M-V_reaction_free_energy_at_1_bar_kJ_mol": {"100 °C": 160.4, "200 °C": 174.9, "300 °C": 189.2, "400 °C": 203.2}, "paths": [{"whole_spin": "singlet", "tries": 144, "path": "The lowest found. A lower one may exist.", "stages": [{"saddle_between": "the reactants' complex and the product, by descents on the potential, whose saddle is like this one", "imaginary_mode_cm-1": "652i", "enthalpy_over_the_free_reactants_at_298_K_kJ_mol": {"ωB97M-V": 120.2, "PW6B95-D3(BJ)": 136.8, "PBE0-D3(BJ)": 124.4, "r²SCAN-D4": 104.9, "CCSD(T)": 102.6, "range": "34.2 kJ/mol, 29% of their mean size", "signs": "agree"}, "of_which_zero_point_kJ_mol": 1.4, "entropy_at_298_K_J_mol_K": -148.2, "parting": ["C–H 1.68 Å, order 0.28"], "forming": ["Co–C 2.05 Å, order 0.75", "Co–H 1.45 Å, order 0.62"], "charge_on_the_first_reactants_atoms_e": 0.06, "structure_Å": "Co 0.00 0.00 0.00; C -0.51 0.67 -1.96; H -0.16 1.71 -1.97; H -0.25 0.08 -2.84; C -1.61 0.30 -1.18; H -2.13 -0.63 -1.42; C -1.82 0.93 0.08; H -2.58 0.51 0.74; H -1.70 2.01 0.16; C 1.46 -0.84 -0.57; O 2.39 -1.39 -0.95; C 0.77 1.47 0.71; O 1.23 2.37 1.24; C -0.76 -1.85 0.49; H -0.15 -2.51 1.12; H -1.76 -1.76 0.93; H -0.85 -2.34 -0.50; H -0.09 -0.55 1.34"}]}], "rates": {"°C": [100, 200, 300, 400], "log10_rate_constant_cm3_per_molecule_and_s": {"ωB97M-V": [-30.9, -27.1, -24.6, -22.9], "PW6B95-D3(BJ)": [-33.2, -29.0, -26.2, -24.2], "PBE0-D3(BJ)": [-31.4, -27.6, -25.0, -23.2], "r²SCAN-D4": [-28.8, -25.5, -23.3, -21.7], "CCSD(T)": [-28.4, -25.2, -23.1, -21.6], "range": [4.8, 3.8, 3.1, 2.6]}, "ωB97M-V_log10_chance_per_collision": [-21.6, -17.9, -15.5, -13.8], "ωB97M-V_limited_at_300_°C_by": "a saddle", "ωB97M-V_tunnelling_factor_at_the_highest_saddle": [1.3, 1.2, 1.1, 1.1]}, "doubts": ["A single product has to lose its energy in collisions, so at a reactor's low pressure the rate can be far lower, or the product may fall apart in another way.", "Some of these results are doubtful; see the notes after them."], "notes_on_the_results": {"doubts": ["CCSD(T) is unsure for Co(CH2CHCH2)(CO)2, whose T1 diagnostic is 0.052.", "CCSD(T) is unsure for CoH(CH2CHCH2)(CH3)(CO)2, whose T1 diagnostic is 0.051.", "In ωB97X-D3(BJ) CoH(CH2CHCH2)(CH3)(CO)2 has a singlet form at least 41 kJ/mol lower, in which a new C–H bond has formed, so it may not last.", "CCSD(T) is unsure for the singlet saddle, whose T1 diagnostic is 0.051.", "The product's values are for its lowest isomer, whose new ligands are 170° apart. The path may end in a higher isomer that has them side by side, and no way between the two was sought."]}, "run_times": ["search over shapes, conformers and spins, with the learned potential OrbMol-v2, 3 runs (5 to 18 atoms): 9 to 80 s each on 4 vCPUs (AMD EPYC, Intel Xeon).", "ωB97X-D3(BJ) relaxations and vibrations, and single points in four functionals, in PySCF, 2 runs (13 to 18 atoms): 1,079 to 3,729 s each on 8 vCPUs (AMD EPYC, Intel Xeon).", "ωB97X-D3(BJ) relaxations and vibrations, and single points in four functionals, in PySCF (5 atoms): 15 s on 4 vCPUs (AMD EPYC).", "search for a reaction's path, with the learned potential OrbMol-v2, 2 runs (18 atoms): 617 to 685 s each on 16 vCPUs (AMD EPYC).", "ωB97X-D3(BJ) saddle search and vibrations, and single points in four functionals, in PySCF (18 atoms): 892 s on 8 vCPUs (AMD EPYC).", "CCSD(T) in a triple-zeta basis, and MP2 in that and a quadruple-zeta one, in PySCF, 2 runs (18 atoms): 5,224 to 5,938 s each on 32 vCPUs (AMD EPYC).", "CCSD(T) in a triple-zeta basis, and MP2 in that and a quadruple-zeta one, in PySCF (13 atoms): 3,425 s on 16 vCPUs (AMD EPYC).", "CCSD(T) in a triple-zeta basis, and MP2 in that and a quadruple-zeta one, in PySCF (5 atoms): 7 s on 4 vCPUs (AMD EPYC).", "search for forms with the ligands in other places, with the learned potential OrbMol-v2 (18 atoms): 31 s on 4 vCPUs (Intel Xeon)."]}